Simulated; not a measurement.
{"material": "I4/m Hf₅Te₄(110) on R-3m KLaO₂(10-14)", "family": "metals on semiconductors and insulators", "design": {"substrate": "KLaO2", "film": "Hf5Te4", "fit": 1}, "method": "One abrupt interface between two stoichiometric slabs in vacuum, at 0 K, with the film strained to the substrate. Each crystal was relaxed beforehand in r²SCAN+rVV10 in VASP. The learned potential PET-MAD ranked its faces and endings, and with D3 chose the arrangement, and but for a ferromagnet set the film's thinning and inner displacements and each slab's far face, which DFT holds as they are. r²SCAN+rVV10 in our DFT code (PAW, 480 eV, dipole correction) relaxed up to 6 Å on each side of the interface, and the same atoms of each slab alone, for up to three pairs of endings. The values are those of the pair with the highest work of separation less what its two cuts cost in the potential. Band edges are those of the unstrained bulk crystals in HSE06, plus any spin–orbit shift from r²SCAN in VASP, lined up by the atoms' potentials in each slab's middle, and followed to the interface along any field there.", "check_against_measurements": {"summary": "The barriers were compared with published measurements on 249 pairs, whatever face was measured and with a pair's two barriers related by its measured gap, and were 0.45 eV off for electrons and 0.53 for holes (root mean square), with the largest misses on wide gaps. Their differences between two substrates under one metal beat predicting none, though for electrons only narrowly without the gaps of over 5 eV, but those between two metals on one substrate didn't: they were 0.44 eV off against 0.38, though 70% of those measured at 0.2 eV or more had the right sign. The works were compared with those of 62 pairs, mostly from liquid drops on ceramics or glass and then raised by 28% (the median by which the solid metals' calculated surface energies exceed their liquids' measured surface tensions), and were 0.76 J/m² too high on average, most of all on nitrides, SiC and diamond, and their differences were worse than predicting none (1.04 against 0.54 J/m²). The dipole is unchecked. Where two metals' barriers were calculated to differ by 0.65 eV or more, the measured difference was typically a third of that, so a ranking of metals is the calculation's, and may not hold in real contacts. The 25 electron barriers that were calculated at 0.6 eV or less, with 1.5 eV or more for holes, were 0.5 eV too low on average. About a fifth of the library was added after this comparison: most of its magnets, ordered alloys and semimetals, every crystal of over 24 atoms, and those with Pr, Nd or a noble gas. Eleven electron barriers with those metals, seven of them Cr's, were then 0.77 eV off, or 0.43 without Cr on BN, which was 2.2 eV too low. Three more were stopped unfinished.", "properties": {"electron barrier": {"bar": "missed, with an error in a change of substrate of 0.63 eV, against a bar of 0.40 and 1.31 for predicting no change", "least_change_taken_as_resolved": "0.65 eV"}, "hole barrier": {"bar": "missed, with an error in a change of substrate of 0.80 eV, against a bar of 0.40 and 1.71 for predicting no change", "least_change_taken_as_resolved": "0.8 eV"}}, "failed": {"a barrier's change between two metals on one substrate": "an error of 0.44 eV, against a bar of 0.40 and 0.38 for predicting no change", "work of separation": "an error in a change of 1.04 J/m², against a bar of 0.45 and 0.54 for predicting no change"}}, "known_limit": "Against measurements of liquid metals on crystals with a gap, this method's works of separation did worse than predicting no change. They are those of ideal, clean faces, and can be many times the measured ones, above all on diamond, SiC and nitrides. Our DFT code often warns that a k-mesh, which is shifted off Γ, lacks the crystal's symmetry. For 107 bulk crystals with that warning, the HSE06 gaps were within 0.1 eV of VASP's. Its effect on the slabs is untested.", "warnings": ["Nothing tests whether the two crystals would react, or whether this interface could be grown. Other faces, endings or oxygen contents can give very different values."], "caution": "Some of these results are doubtful; see the notes after them.", "substrate": {"formula": "KLaO2", "space_group": "R-3m", "lattice_lengths_A": [3.703, 3.703, 18.497], "face": "(10-14)", "cells_in_the_ending": 1, "outer_planes_before_relaxing": "KLaO, O at 0.4 Å, KLaO at 2.8 Å", "hse06_gap_eV": 5.13, "spin_orbit_coupling_included": true, "bare_ionisation_energy_eV": 4.73, "bare_electron_affinity_eV": -0.4}, "film": {"formula": "Hf5Te4", "space_group": "I4/m", "lattice_lengths_A": [10.664, 10.664, 3.773], "face": "(110)", "cells_in_the_ending": 1, "outer_planes_before_relaxing": "HfTe, Te at 0.8 Å, Hf at 2.1 Å, Hf at 2.5 Å", "bare_work_function_eV": 3.49}, "fit": "2 cells of Hf₅Te₄(110) on 2 of KLaO₂(10-14), with [001] along [1-210], in 55.6 Å² and 92 atoms; the film is strained by −0.5% and −1.9% in the plane and +1.1% along its normal", "values": {"electron_barrier_eV": 0.43, "hole_barrier_eV": 4.7, "work_of_separation_J_per_m2": 1.06, "shortest_distance_across_A": 2.08, "interface_dipole_eV": 3.46}, "standard_errors": {"electron_barrier_eV": 0.09, "hole_barrier_eV": 0.09}, "definitions": {"electron_barrier_eV": "The substrate's conduction edge less the Fermi level.", "hole_barrier_eV": "The Fermi level less the substrate's valence edge.", "work_of_separation_J_per_m2": "The energy to part the interface into two relaxed slabs, with the film still strained.", "shortest_distance_across_A": "The shortest distance between an atom of the substrate and one of the film.", "interface_dipole_eV": "How far joining raises the film's levels against the substrate's, from where a common vacuum level puts them.", "standard_errors": "Rough allowances for tied endings, a field in a slab or charge in r²SCAN's bands. They aren't statistical, and leave out the method's own error."}, "search": ["the learned potential PET-MAD, with D3's dispersion, relaxed 32 placings, and has a work of separation of 1.15 J/m² for this one", "KLaO₂ ends, before relaxing and in one cell of its face, in KLaO, O at 0.4 Å, KLaO at 2.8 Å", "Hf₅Te₄ ends, before relaxing and in one cell of its face, in HfTe, Te at 0.8 Å, Hf at 2.1 Å, Hf at 2.5 Å"], "other_endings": [], "bonding": "shortest distance across 2.08 Å (Hf–O, the film's atom first); contacts within 1.17 times their covalent radii and 0.7 Å of both atoms' shortest: Hf–O 3.6 per nm² at 2.08 Å, Te–K 7.2 per nm² at 3.23–3.70 Å, Te–La 3.6 per nm² at 3.40 Å", "structure": {"cell_A": [[3.703, 0.0, 0.0], [0.0, 15.007, 0.0], [0.0, 0.0, 44.8]], "symbols": "O K La O O K La O O K La O O K La O O K La O O K La O O K La O O K La O O K La O O K La O O K La O O K La O O K La O O K La O Te Hf Te Hf Hf Hf Te Hf Te Te Hf Te Hf Hf Hf Te Hf Te Te Hf Te Hf Hf Hf Te Hf Te Te Hf Te Hf Hf Hf Te Hf Te", "substrate_atoms": 56, "positions_from_the_learned_potential_A": [[1.85, 6.31, 6.75], [0.0, 4.12, 6.66], [3.7, 0.26, 6.82], [1.85, 1.93, 7.0], [0.0, 0.55, 9.15], [1.85, 5.88, 9.42], [1.85, 2.17, 9.36], [3.7, 3.74, 9.6], [1.85, 2.35, 11.83], [3.7, 0.19, 12.03], [3.7, 3.94, 12.03], [1.85, 5.54, 12.22], [0.0, 4.18, 14.47], [1.85, 2.02, 14.66], [1.85, 5.77, 14.66], [3.7, 7.37, 14.86], [1.85, 6.01, 17.1], [3.7, 3.85, 17.3], [3.7, 0.1, 17.3], [1.85, 1.69, 17.49], [3.57, 0.32, 19.79], [1.78, 5.63, 19.89], [1.64, 1.93, 19.92], [3.45, 3.56, 20.33], [1.47, 2.04, 22.3], [3.2, 14.93, 22.51], [3.29, 3.46, 22.76], [1.3, 4.98, 23.39], [1.85, 13.81, 6.75], [0.0, 11.62, 6.66], [3.7, 7.76, 6.82], [1.85, 9.43, 7.0], [0.0, 8.05, 9.15], [1.85, 13.39, 9.42], [1.85, 9.67, 9.36], [3.7, 11.25, 9.6], [1.85, 9.85, 11.83], [3.7, 7.7, 12.03], [3.7, 11.45, 12.03], [1.85, 13.04, 12.22], [0.0, 11.68, 14.47], [1.85, 9.52, 14.66], [1.85, 13.28, 14.66], [3.7, 14.87, 14.86], [1.85, 13.51, 17.1], [3.7, 11.35, 17.3], [3.7, 7.6, 17.3], [1.85, 9.19, 17.49], [0.15, 7.82, 19.79], [1.93, 13.14, 19.88], [2.06, 9.43, 19.92], [0.25, 11.07, 20.33], [2.24, 9.56, 22.3], [0.54, 7.44, 22.53], [0.41, 10.97, 22.75], [2.42, 12.49, 23.39], [0.93, 4.08, 38.14], [0.93, 13.72, 37.72], [2.78, 0.85, 37.42], [2.78, 3.35, 36.02], [2.78, 13.29, 35.5], [0.93, 0.71, 35.14], [0.93, 3.26, 33.78], [2.78, 5.34, 33.07], [2.78, 0.06, 32.98], [2.78, 3.98, 30.51], [2.78, 13.7, 30.42], [0.92, 0.79, 29.76], [0.97, 3.34, 28.37], [0.89, 13.27, 27.97], [2.76, 0.7, 27.56], [2.87, 3.24, 26.13], [1.06, 5.31, 25.41], [0.88, 0.03, 25.44], [2.78, 11.58, 38.14], [2.78, 6.22, 37.72], [0.93, 8.35, 37.42], [0.93, 10.85, 36.02], [0.93, 5.78, 35.5], [2.78, 8.21, 35.14], [2.78, 10.77, 33.78], [0.93, 12.85, 33.07], [0.93, 7.56, 32.98], [0.93, 11.48, 30.51], [0.93, 6.2, 30.42], [2.8, 8.3, 29.76], [2.75, 10.85, 28.37], [2.83, 5.77, 27.97], [0.96, 8.2, 27.55], [0.85, 10.74, 26.13], [2.66, 12.82, 25.42], [2.84, 7.53, 25.43]], "relaxed_positions_A": [[1.85, 6.31, 6.75], [0.0, 4.12, 6.66], [3.7, 0.26, 6.82], [1.85, 1.93, 7.0], [0.0, 0.55, 9.15], [1.85, 5.88, 9.42], [1.85, 2.17, 9.36], [3.7, 3.74, 9.6], [1.85, 2.35, 11.83], [3.7, 0.19, 12.03], [3.7, 3.94, 12.03], [1.85, 5.54, 12.22], [0.0, 4.18, 14.47], [1.85, 2.02, 14.66], [1.85, 5.77, 14.66], [3.7, 7.37, 14.86], [1.85, 6.01, 17.1], [3.7, 3.85, 17.3], [3.7, 0.1, 17.3], [1.85, 1.69, 17.49], [3.55, 0.31, 19.75], [1.77, 5.63, 19.94], [1.63, 1.94, 19.94], [3.45, 3.55, 20.32], [1.45, 2.01, 22.27], [3.17, 14.93, 22.55], [3.27, 3.43, 22.8], [1.28, 4.96, 23.38], [1.85, 13.81, 6.75], [0.0, 11.62, 6.66], [3.7, 7.76, 6.82], [1.85, 9.43, 7.0], [0.0, 8.05, 9.15], [1.85, 13.39, 9.42], [1.85, 9.67, 9.36], [3.7, 11.25, 9.6], [1.85, 9.85, 11.83], [3.7, 7.7, 12.03], [3.7, 11.45, 12.03], [1.85, 13.04, 12.22], [0.0, 11.68, 14.47], [1.85, 9.52, 14.66], [1.85, 13.28, 14.66], [3.7, 14.87, 14.86], [1.85, 13.51, 17.1], [3.7, 11.35, 17.3], [3.7, 7.6, 17.3], [1.85, 9.19, 17.49], [0.16, 7.81, 19.75], [1.94, 13.13, 19.94], [2.08, 9.44, 19.94], [0.25, 11.05, 20.32], [2.26, 9.51, 22.27], [0.55, 7.42, 22.56], [0.44, 10.93, 22.8], [2.43, 12.47, 23.38], [0.93, 4.1, 38.17], [0.92, 13.74, 37.75], [2.78, 0.87, 37.45], [2.78, 3.37, 36.04], [2.78, 13.31, 35.53], [0.93, 0.73, 35.17], [0.93, 3.29, 33.81], [2.78, 5.37, 33.1], [2.78, 0.08, 33.01], [2.78, 4.0, 30.53], [2.78, 13.73, 30.45], [0.92, 0.81, 29.79], [0.96, 3.34, 28.4], [0.89, 13.28, 27.99], [2.76, 0.75, 27.6], [2.86, 3.25, 26.17], [1.05, 5.3, 25.41], [0.88, 0.03, 25.46], [2.78, 11.6, 38.17], [2.78, 6.24, 37.75], [0.93, 8.37, 37.45], [0.93, 10.88, 36.04], [0.93, 5.81, 35.53], [2.78, 8.24, 35.17], [2.78, 10.79, 33.81], [0.93, 12.87, 33.1], [0.93, 7.58, 33.01], [0.93, 11.5, 30.53], [0.93, 6.22, 30.45], [2.79, 8.32, 29.79], [2.75, 10.84, 28.4], [2.82, 5.77, 27.99], [0.95, 8.25, 27.6], [0.85, 10.75, 26.17], [2.66, 12.81, 25.41], [2.83, 7.53, 25.46]], "largest_force_eV_per_A": 0.07}, "notes_on_the_results": {"warnings": ["The slab of KLaO₂ carries a field, by which its levels are put 0.60 eV lower at the interface than in its middle. The values are less sure for that."]}, "run_times": ["structure search with the learned potential PET-MAD and D3 (92 atoms): 165 s on 16 vCPUs (AMD EPYC).", "r²SCAN+rVV10 potentials and edges of a bulk crystal in our DFT code (4 atoms): 4 s on 16 vCPUs (AMD EPYC).", "HSE06 band edges of a bulk crystal in our DFT code (4 atoms): 6 s on 16 vCPUs (AMD EPYC).", "r²SCAN+rVV10 relaxation of a slab in our DFT code (92 atoms): 2,083 s on 16 vCPUs (AMD EPYC).", "r²SCAN+rVV10 single point of a slab in our DFT code (92 atoms): 1,321 s on 16 vCPUs (AMD EPYC).", "r²SCAN+rVV10 relaxation of a slab in our DFT code, 2 runs (36 to 56 atoms): 53 to 116 s each on 16 vCPUs (AMD EPYC, Intel Xeon).", "r²SCAN+rVV10 single point of a slab in our DFT code, 2 runs (36 to 56 atoms): 62 to 94 s each on 16 vCPUs (AMD EPYC, Intel Xeon)."]}